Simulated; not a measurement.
{"reaction": "SiF4 + SiH3 → SiF3 + SiH3F", "what": "Abstraction in the gas: SiH3 takes F from Si.", "about": "One reaction of two uncharged molecules in the gas. The first is a precursor for atomic layer or chemical vapour deposition, a fragment of one or the product of its earlier exchanges, and the other a co-reactant, etchant, by-product or radical that it may meet. Such reactions run where doses overlap, and are only analogues of those on a surface. The reaction was listed by rule, so the same pair may react faster in another way, and its molecules may never have been made. Each is taken as a monomer, though some, such as BH3 and many of Al's, dimerise. Formulas show which atoms are joined, and no multiple bonds.", "method": {"program": "PySCF 2.15.1, in Gaussian basis sets with density fitting. Elements beyond Kr have scalar-relativistic core potentials, and lighter ones no relativity.", "search": "The learned potential OrbMol-v2 searched each molecule's shapes, conformers and spins. It sought the path from random guesses with the bonds half made, and by drawing the free molecules together, and followed each saddle down on both sides. Isomers of one complex are taken to interconvert freely.", "structures": "The lowest few forms of each molecule and the lowest path's saddles were relaxed in ωB97X-D3(BJ), in def2-TZVP with def2-SVP on C and H. So were that path's intermediates, and the reactants' complex and the deepest one where the potential binds them by over 34 kJ/mol, in one whole spin. That functional also gave the harmonic vibrations (by finite differences), the dipoles, the Mayer bond orders and the Hirshfeld charges, whose free atoms are spherical, spin-restricted Hartree–Fock ones.", "energies": "Single points on those structures in def2-TZVPD, with no counterpoise correction. ωB97M-V is the main method, and each molecule has the spin that is lowest in it. Open shells are unrestricted, and so is a singlet saddle, pair's complex or molecule with a partly filled d shell, where ωB97X-D3(BJ) finds that lower. Those states were tested for stability only in that functional, from which the others start. The d⁰ molecules of Cr, Ru and Os were tested too, unless a doubt says otherwise, but are taken as open shells only where all four functionals prefer that by 8 kJ/mol or more, since exact exchange favours it. Other singlet molecules are restricted and untested. r²SCAN has no exact exchange, and usually puts barriers too low. Spin–orbit coupling is left out, but for the levels of free O, OH and halogen atoms, which are from separate first-order PBE0 runs in our DFT code.", "CCSD(T)": "On restricted Hartree–Fock orbitals with a frozen core, in def2-TZVPP, plus MP2's change on going to def2-QZVPP. It isn't extrapolated to a complete basis. Transition metals' outer s and p shells, and the d shells of Ga to Br and In to I, are correlated in these valence bases with no counterpoise correction, which overbinds their saddles and complexes (by up to 26 kJ/mol, or 39%, in a few tests in MP2).", "thermal_terms": "Ideal gases at 1 bar, of rigid rotors with unscaled harmonic vibrations, each in one conformer. The entropy of modes under about 100 cm⁻¹ is damped by Grimme's formula. All the methods share these terms.", "rates": "Transition-state theory from the free reactants over each saddle, with Eckart's tunnelling. That is in series with their meeting, as hard spheres 5 Å across, and with the products' parting, by detailed balance with such a meeting (or for a single product, with its falling apart at kT/h). They're forward rates, in the limit of high pressure, with any complex in a steady state. An error of 10 kJ/mol changes one eightfold at 300 °C. The shared entropies' error can be tenfold too, and isn't in the spread."}, "known_errors": ["Against measurements on small molecules, ωB97M-V missed three of our five marks. Its reaction enthalpies are off by 7 kJ/mol on average (8%) in 27 cases with no transition metal, which passed, and by 20 (24%) in 14 with one, which missed. Its 16 rates of abstraction are off threefold on average, which passed. Its 12 other rates are off twentyfold, and their changes between like cases by 106%, which missed. The worst are its only two of transition metals: Ti(NMe2)4 with NH3 is ten million times too slow, for no known reason, and Fe(CO)4 with H2, which changes spin, 20,000 times too fast. Its 20 activation energies are off by 7 kJ/mol (42%), which missed. In that order CCSD(T), which lacks that Ti case, is off by 6%, 16%, elevenfold, eightfold and 21%. Four more cases have no calculated rate. Nearly all the rates are of silanes and germanes, and none is of Mo, W, Ru, Rh or Ir, nor of an exchange between centres, a silylation, an addition to an oxo or a transfer of O.", "In 47 random cases with a rate, most of them small, a separate search from other random starts gave one over ten times higher in 1 (2%), by 300,000 times, and over ten times lower in 2.", "DFT refines only the potential's lowest saddle for a stage, unless that fails. "], "molecules": {"SiF4": {"spin": "singlet", "reacting_bonds": ["Si–F 1.57 Å, order 1.20"], "charges_e": ["Si +0.69"], "dipole_D": 0.0, "symmetry_number": 12}, "SiH3": {"spin": "doublet", "dipole_D": 0.01, "symmetry_number": 3}, "SiF3": {"spin": "doublet", "dipole_D": 1.17, "symmetry_number": 3}, "SiH3F": {"spin": "singlet", "reacting_bonds": ["Si–F 1.61 Å, order 1.06"], "charges_e": ["Si +0.43"], "dipole_D": 1.32, "symmetry_number": 3}}, "reaction_enthalpy_at_298_K_kJ_mol": {"ωB97M-V": 54.4, "PW6B95-D3(BJ)": 50.6, "PBE0-D3(BJ)": 53.7, "r²SCAN-D4": 56.7, "CCSD(T)": 61.8, "range": "11.2 kJ/mol, 20% of their mean size", "signs": "agree"}, "of_which_zero_point_kJ_mol": 5.3, "reaction_entropy_at_298_K_J_mol_K": 20.7, "ωB97M-V_reaction_free_energy_at_1_bar_kJ_mol": {"100 °C": 46.7, "200 °C": 44.9, "300 °C": 43.1, "400 °C": 41.3}, "paths": [{"whole_spin": "doublet", "tries": 192, "path": "The lowest found. A lower one may exist.", "stages": [{"saddle_between": "the reactants' complex and the products' complex, by descents in DFT", "imaginary_mode_cm-1": "225i", "enthalpy_over_the_free_reactants_at_298_K_kJ_mol": {"ωB97M-V": 114.5, "PW6B95-D3(BJ)": 105.5, "PBE0-D3(BJ)": 105.7, "r²SCAN-D4": 104.2, "CCSD(T)": 135.2, "range": "31.0 kJ/mol, 27% of their mean size", "signs": "agree"}, "of_which_zero_point_kJ_mol": 6.3, "entropy_at_298_K_J_mol_K": -125.5, "parting": ["Si–F 1.83 Å, order 0.62"], "forming": ["Si–F 1.93 Å, order 0.48"], "other_bonds_between_the_two": ["Si–Si 2.54 Å, order 0.54"], "charge_on_the_first_reactants_atoms_e": -0.16, "spin_on_them": 0.6, "structure_Å": "F 0.00 0.00 0.00; Si -0.77 -0.92 1.06; F -2.02 -0.05 1.49; F -1.20 -2.17 0.20; F -0.73 -1.88 2.62; Si 1.05 -1.15 2.83; H 0.97 -1.47 4.27; H 1.91 -2.10 2.10; H 1.51 0.26 2.70"}]}], "rates": {"°C": [100, 200, 300, 400], "log10_rate_constant_cm3_per_molecule_and_s": {"ωB97M-V": [-29.0, -25.5, -23.2, -21.5], "PW6B95-D3(BJ)": [-27.8, -24.5, -22.3, -20.8], "PBE0-D3(BJ)": [-27.8, -24.5, -22.4, -20.8], "r²SCAN-D4": [-27.6, -24.4, -22.2, -20.7], "CCSD(T)": [-31.9, -27.8, -25.1, -23.1], "range": [4.3, 3.4, 2.9, 2.4]}, "ωB97M-V_log10_chance_per_collision": [-19.7, -16.2, -13.9, -12.3], "ωB97M-V_limited_at_300_°C_by": "a saddle", "ωB97M-V_tunnelling_factor_at_the_highest_saddle": [1.0, 1.0, 1.0, 1.0]}, "run_times": ["search over shapes, conformers and spins, with the learned potential OrbMol-v2, 4 runs (4 to 5 atoms): 10 to 18 s each on 4 vCPUs (AMD EPYC, Intel Xeon).", "ωB97X-D3(BJ) relaxations and vibrations, and single points in four functionals, in PySCF (5 atoms): 58 s on 8 vCPUs (AMD EPYC).", "ωB97X-D3(BJ) relaxations and vibrations, and single points in four functionals, in PySCF, 3 runs (4 to 5 atoms): 22 to 96 s each on 4 vCPUs (AMD EPYC).", "search for a reaction's path, with the learned potential OrbMol-v2, 2 runs (9 atoms): 160 to 204 s each on 16 vCPUs (AMD EPYC, Intel Xeon).", "ωB97X-D3(BJ) saddle search and vibrations, and single points in four functionals, in PySCF (9 atoms): 797 s on 8 vCPUs (AMD EPYC).", "CCSD(T) in a triple-zeta basis, and MP2 in that and a quadruple-zeta one, in PySCF (9 atoms): 1,705 s on 16 vCPUs (Intel Xeon).", "CCSD(T) in a triple-zeta basis, and MP2 in that and a quadruple-zeta one, in PySCF, 2 runs (4 to 5 atoms): 86 to 155 s each on 8 vCPUs (AMD EPYC, Intel Xeon).", "CCSD(T) in a triple-zeta basis, and MP2 in that and a quadruple-zeta one, in PySCF, 2 runs (4 to 5 atoms): 16 to 18 s each on 4 vCPUs (AMD EPYC)."]}